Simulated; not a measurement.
{"material": "C2 BaTi₂O₅(001) on P-3m1 CaCd₂P₂(10-11)", "family": "junctions of semiconductors and insulators", "design": {"substrate": "CaCd2P2", "film": "BaTi2O5", "fit": 1}, "method": "One abrupt interface between two stoichiometric slabs in vacuum, at 0 K, with the film strained to the substrate. Each crystal was relaxed beforehand in r²SCAN+rVV10 in VASP. The learned potential PET-MAD ranked its faces and endings, and with D3 chose the arrangement, and but for a ferromagnet set the film's thinning and inner displacements and each slab's far face, which DFT holds as they are. r²SCAN+rVV10 in our DFT code (PAW, 480 eV, dipole correction) relaxed up to 6 Å on each side of the interface, and the same atoms of each slab alone, for up to three pairs of endings. The values are those of the pair with the highest work of separation less what its two cuts cost in the potential. Band edges are those of the unstrained bulk crystals in HSE06, plus any spin–orbit shift from r²SCAN in VASP, lined up by the atoms' potentials in each slab's middle, and followed to the interface along any field there.", "check_against_measurements": {"summary": "The valence offsets were compared with published measurements on 103 pairs, whatever face was measured, and the conduction offsets on 40, many of them derived from measured gaps. They were 0.91 and 0.93 eV off (root mean square). Half of the valence offsets were within 0.38 eV, but 19 missed by over 1 eV, and the worst by 3.9 eV. Sorted afterwards, those with a face that is said to be made neutral by a partly filled plane, or with a warning of a field, did no better than predicting no change, and those with a gap of over 6 eV were about 1.2 eV off. The work and the dipole are unchecked. About a fifth of the library was added after this comparison: most of its magnets, ordered alloys and semimetals, every crystal of over 24 atoms, and those with Pr, Nd or a noble gas.", "properties": {"valence offset": {"bar": "missed, with a mean error in a change of 0.92 eV, against a bar of 0.35 and 1.76 for predicting no change", "least_change_taken_as_resolved": "0.95 eV"}, "conduction offset": {"bar": "missed, with a mean error in a change of 0.70 eV, against a bar of 0.35 and 1.42 for predicting no change", "least_change_taken_as_resolved": "0.95 eV"}}}, "known_limit": "Our DFT code often warns that a k-mesh, which is shifted off Γ, lacks the crystal's symmetry. For 107 bulk crystals with that warning, the HSE06 gaps were within 0.1 eV of VASP's. Its effect on the slabs is untested.", "warnings": ["BaTi₂O₅'s bare levels, and so the dipole, are those of its partly filled plane, and may be far from a real surface's.", "Nothing tests whether the two crystals would react, or whether this interface could be grown. Other faces, endings or oxygen contents can give very different values."], "caution": "Some of these results are doubtful; see the notes after them.", "substrate": {"formula": "CaCd2P2", "space_group": "P-3m1", "lattice_lengths_A": [4.277, 4.277, 7.011], "face": "(10-11)", "cells_in_the_ending": 1, "outer_planes_before_relaxing": "Cd, P at 0.7 Å, Ca at 1.0 Å, P at 1.3 Å", "hse06_gap_eV": 1.62, "spin_orbit_coupling_included": true, "bare_ionisation_energy_eV": 4.33, "bare_electron_affinity_eV": 2.71}, "film": {"formula": "BaTi2O5", "space_group": "C2", "lattice_lengths_A": [16.893, 3.917, 9.405], "face": "(001)", "cells_in_the_ending": 2, "outer_planes_before_relaxing": "Ba, O₄ at 0.8 Å, Ti₂ at 1.2 Å, Ti₂O₂ at 1.6 Å", "hse06_gap_eV": 3.57, "spin_orbit_coupling_included": true, "bare_ionisation_energy_eV": 5.42, "bare_electron_affinity_eV": 1.85}, "fit": "2 cells of BaTi₂O₅(001) on 2 of CaCd₂P₂(10-11), with [010] along [2-1-1-3], in 67.8 Å² and 166 atoms; the film is strained by +5.0% and −2.4% in the plane and −1.1% along its normal", "values": {"valence_offset_eV": -2.67, "conduction_offset_eV": -0.72, "work_of_separation_J_per_m2": 0.69, "shortest_distance_across_A": 2.3, "interface_dipole_eV": -1.57, "alignment": "staggered (type II), with the lower conduction edge in BaTi₂O₅ and the higher valence edge in CaCd₂P₂"}, "standard_errors": {}, "definitions": {"valence_offset_eV": "The film's valence edge less the substrate's.", "conduction_offset_eV": "The film's conduction edge less the substrate's.", "work_of_separation_J_per_m2": "The energy to part the interface into two relaxed slabs, with the film still strained.", "shortest_distance_across_A": "The shortest distance between an atom of the substrate and one of the film.", "interface_dipole_eV": "How far joining raises the film's levels against the substrate's, from where a common vacuum level puts them."}, "search": ["the learned potential PET-MAD, with D3's dispersion, relaxed 32 placings, and has a work of separation of 0.77 J/m² for this one", "CaCd₂P₂ ends, before relaxing and in one cell of its face, in Cd, P at 0.7 Å, Ca at 1.0 Å, P at 1.3 Å", "BaTi₂O₅(001) is made neutral by a partly filled outer plane, and ends, before relaxing and in 2 cells of its face, in Ba, O₄ at 0.8 Å, Ti₂ at 1.2 Å, Ti₂O₂ at 1.6 Å"], "other_endings": [], "bonding": "shortest distance across 2.30 Å (O–Ca, the film's atom first); contacts within 1.17 times their covalent radii and 0.7 Å of both atoms' shortest: O–Ca 4.4 per nm² at 2.30–2.48 Å, Ti–P 1.5 per nm² at 2.94 Å, Ba–P 2.9 per nm² at 3.23–3.52 Å, Ba–Cd 2.9 per nm² at 3.35–3.81 Å", "structure": {"cell_A": [[2.139, 7.929, 0.0], [-8.555, 0.0, 0.0], [0.0, 0.0, 53.76]], "symbols": "Cd P Ca P Cd Cd P Ca P Cd Cd P Ca P Cd Cd P Ca P Cd Cd P Ca P Cd Cd P Ca P Cd Cd P Ca P Cd Cd P Ca P Cd Cd P Ca P Cd Cd P Ca P Cd Cd P Ca P Cd Cd P Ca P Cd Cd P Ca P Cd Cd P Ca P Cd Ba O O O O Ti Ti O O Ti Ti O O O O Ti Ti O O O O Ba Ba O O Ba Ba O O O O Ti Ti O O O O Ti Ti O O Ti Ti O O O O Ba Ba O O O O Ti Ti O O Ti Ti O O O O Ti Ti O O O O Ba Ba O O Ba Ba O O O O Ti Ti O O O O Ti Ti O O Ti Ti O O O O Ba", "substrate_atoms": 70, "positions_from_the_learned_potential_A": [[-4.28, 2.09, 6.71], [-2.14, 3.47, 6.9], [-4.28, 5.5, 7.34], [-2.14, 7.53, 7.49], [-2.14, 0.78, 8.38], [-2.14, 3.78, 9.5], [-4.28, 5.12, 10.25], [-2.14, 7.19, 10.55], [-2.14, 1.35, 10.89], [-4.28, 2.68, 11.54], [-4.28, 5.54, 12.82], [-2.14, 6.87, 13.51], [-2.14, 1.01, 13.82], [-4.28, 3.07, 14.13], [-2.14, 4.41, 14.82], [-2.14, 7.27, 16.1], [-2.14, 0.68, 16.79], [-4.28, 2.74, 17.09], [-2.14, 4.8, 17.4], [-4.28, 6.14, 18.09], [-2.14, 1.07, 19.37], [-4.28, 2.41, 20.06], [-2.14, 4.47, 20.37], [-4.28, 6.53, 20.68], [-2.14, 7.87, 21.37], [-4.28, 2.8, 22.65], [-2.13, 4.12, 23.46], [-4.35, 6.17, 23.59], [-4.24, 0.27, 23.92], [-2.17, 1.69, 24.74], [-2.06, 5.75, 25.75], [-4.4, 5.84, 26.58], [-4.69, 0.38, 28.83], [-2.17, 1.75, 27.38], [-4.05, 3.26, 26.79], [0.0, 2.09, 6.71], [-6.41, 3.47, 6.9], [-0.0, 5.5, 7.34], [-6.42, 7.53, 7.49], [-6.42, 0.78, 8.38], [-6.42, 3.78, 9.5], [0.0, 5.12, 10.25], [-6.42, 7.19, 10.55], [-6.42, 1.35, 10.89], [0.0, 2.68, 11.54], [-0.0, 5.54, 12.82], [-6.42, 6.87, 13.51], [-6.42, 1.01, 13.82], [-0.0, 3.07, 14.13], [-6.42, 4.41, 14.82], [-6.42, 7.27, 16.1], [-6.42, 0.68, 16.79], [-0.0, 2.74, 17.09], [-6.42, 4.8, 17.4], [0.0, 6.14, 18.09], [-6.42, 1.07, 19.37], [0.0, 2.41, 20.06], [-6.42, 4.47, 20.37], [-0.0, 6.53, 20.68], [-6.42, 7.87, 21.37], [-0.0, 2.8, 22.65], [-6.43, 4.1, 23.26], [0.08, 6.21, 23.55], [-0.01, 0.37, 23.91], [-6.34, 1.53, 24.73], [-6.57, 4.59, 25.77], [0.1, 5.89, 26.97], [-8.52, 0.02, 26.76], [-6.49, 2.15, 27.22], [-0.3, 3.42, 27.39], [-0.93, 7.77, 47.05], [-4.16, 2.16, 46.61], [-3.05, 6.27, 46.57], [-5.63, 4.73, 46.32], [-6.73, 0.74, 46.32], [-5.73, 2.81, 46.04], [-4.73, 6.72, 46.04], [0.85, 3.18, 45.81], [1.83, 7.09, 45.99], [1.21, 5.21, 45.49], [0.16, 1.35, 45.53], [-0.6, 5.71, 45.44], [-1.68, 1.64, 45.55], [-2.76, 4.08, 44.57], [-3.8, 0.27, 44.62], [-3.35, 2.0, 44.68], [-2.36, 5.77, 44.72], [-5.24, 2.65, 44.36], [-4.23, 6.51, 44.36], [-7.03, 5.14, 43.82], [-8.14, 1.15, 43.85], [-0.46, 3.48, 42.88], [0.56, 7.45, 42.92], [-3.08, 2.1, 42.75], [-2.05, 6.04, 42.77], [-4.74, 4.53, 42.53], [-5.79, 0.56, 42.62], [-6.71, 2.97, 41.67], [-5.64, 6.94, 41.67], [0.07, 5.5, 41.11], [-1.0, 1.54, 41.11], [-1.86, 5.8, 40.86], [-2.93, 1.83, 40.86], [-2.41, 4.11, 40.87], [-3.47, 0.14, 40.87], [-4.58, 2.48, 40.11], [-3.51, 6.45, 40.11], [-6.4, 2.83, 39.97], [-5.33, 6.8, 39.97], [-6.02, 4.94, 39.73], [-7.09, 0.98, 39.73], [0.58, 5.37, 39.39], [-0.49, 1.41, 39.39], [0.39, 3.36, 39.17], [1.45, 7.33, 39.17], [-1.13, 5.84, 38.87], [-2.2, 1.88, 38.87], [-4.66, 0.31, 38.24], [-3.59, 4.28, 38.24], [-6.03, 2.76, 37.62], [-4.96, 6.72, 37.62], [1.02, 5.27, 37.31], [-0.05, 1.3, 37.31], [0.84, 3.31, 37.08], [1.91, 7.27, 37.08], [-1.13, 3.69, 36.74], [-0.06, 7.65, 36.74], [-0.76, 5.78, 36.5], [-1.83, 1.82, 36.5], [-2.56, 6.21, 36.37], [-3.63, 2.25, 36.37], [-4.74, 4.68, 35.6], [-5.81, 0.71, 35.6], [-5.39, 2.43, 35.61], [-4.32, 6.4, 35.61], [-7.22, 3.12, 35.36], [-6.15, 7.08, 35.36], [-0.43, 5.63, 34.82], [-1.5, 1.67, 34.82], [-2.47, 4.0, 33.9], [-3.48, 0.03, 33.93], [-5.07, 2.57, 33.7], [-4.04, 6.6, 33.7], [-6.69, 5.05, 33.58], [-7.77, 1.08, 33.62], [-0.16, 3.44, 32.69], [0.93, 7.44, 32.65], [-1.88, 6.0, 32.13], [-2.93, 2.09, 32.03], [-3.85, 6.39, 31.78], [-4.91, 2.24, 31.79], [-4.34, 4.67, 31.8], [-5.37, 0.55, 31.8], [-6.56, 2.96, 31.13], [-5.53, 6.95, 30.95], [0.2, 3.36, 31.04], [1.22, 7.45, 30.98], [0.61, 5.34, 30.65], [-0.59, 1.46, 30.63], [-1.31, 5.91, 30.47], [-2.39, 2.19, 30.32], [-1.54, 3.87, 30.16], [-0.56, 7.69, 30.13], [-3.01, 6.33, 29.86], [-4.2, 2.35, 29.88], [-5.49, 4.74, 29.44]], "relaxed_positions_A": [[-4.28, 2.09, 6.71], [-2.14, 3.47, 6.9], [-4.28, 5.5, 7.34], [-2.14, 7.53, 7.49], [-2.14, 0.78, 8.38], [-2.14, 3.78, 9.5], [-4.28, 5.12, 10.25], [-2.14, 7.19, 10.55], [-2.14, 1.35, 10.89], [-4.28, 2.68, 11.54], [-4.28, 5.54, 12.82], [-2.14, 6.87, 13.51], [-2.14, 1.01, 13.82], [-4.28, 3.07, 14.13], [-2.14, 4.41, 14.82], [-2.14, 7.27, 16.1], [-2.14, 0.68, 16.79], [-4.28, 2.74, 17.09], [-2.14, 4.8, 17.4], [-4.28, 6.14, 18.09], [-2.14, 1.07, 19.37], [-4.28, 2.41, 20.06], [-2.14, 4.47, 20.37], [-4.28, 6.53, 20.68], [-2.14, 7.87, 21.37], [-4.28, 2.8, 22.65], [-2.13, 4.12, 23.5], [-4.35, 6.18, 23.59], [-4.24, 0.26, 23.94], [-2.18, 1.69, 24.75], [-2.04, 5.83, 25.76], [-4.39, 5.85, 26.61], [-4.66, 0.35, 28.77], [-2.17, 1.75, 27.42], [-4.03, 3.28, 26.78], [0.0, 2.09, 6.71], [-6.41, 3.47, 6.9], [-0.0, 5.5, 7.34], [-6.42, 7.53, 7.49], [-6.42, 0.78, 8.38], [-6.42, 3.78, 9.5], [0.0, 5.12, 10.25], [-6.42, 7.19, 10.55], [-6.42, 1.35, 10.89], [0.0, 2.68, 11.54], [0.0, 5.54, 12.82], [-6.42, 6.87, 13.51], [-6.42, 1.01, 13.82], [0.0, 3.07, 14.13], [-6.42, 4.41, 14.82], [-6.42, 7.27, 16.1], [-6.42, 0.68, 16.79], [0.0, 2.74, 17.09], [-6.42, 4.8, 17.4], [0.0, 6.14, 18.09], [-6.42, 1.07, 19.37], [0.0, 2.41, 20.06], [-6.42, 4.47, 20.37], [0.0, 6.53, 20.68], [-6.42, 7.87, 21.37], [0.0, 2.8, 22.65], [-6.42, 4.09, 23.28], [0.08, 6.21, 23.52], [-0.01, 0.37, 23.93], [-6.34, 1.54, 24.73], [-6.56, 4.61, 25.78], [0.11, 5.88, 27.03], [-8.52, 0.01, 26.77], [-6.48, 2.13, 27.25], [-0.28, 3.4, 27.41], [-0.92, 7.76, 47.07], [-4.15, 2.15, 46.63], [-3.04, 6.26, 46.59], [-5.62, 4.72, 46.34], [-6.72, 0.72, 46.34], [-5.72, 2.8, 46.06], [-4.72, 6.71, 46.06], [0.85, 3.17, 45.83], [1.84, 7.08, 46.01], [1.22, 5.19, 45.51], [0.17, 1.33, 45.55], [-0.59, 5.7, 45.46], [-1.67, 1.63, 45.57], [-2.75, 4.07, 44.59], [-3.8, 0.25, 44.64], [-3.34, 1.99, 44.7], [-2.35, 5.76, 44.74], [-5.23, 2.64, 44.38], [-4.23, 6.5, 44.38], [-7.02, 5.13, 43.84], [-8.13, 1.14, 43.87], [-0.45, 3.47, 42.9], [0.57, 7.44, 42.94], [-3.07, 2.09, 42.77], [-2.04, 6.03, 42.79], [-4.73, 4.52, 42.55], [-5.78, 0.54, 42.64], [-6.71, 2.96, 41.69], [-5.64, 6.92, 41.69], [0.08, 5.49, 41.13], [-0.99, 1.52, 41.13], [-1.85, 5.78, 40.88], [-2.92, 1.82, 40.88], [-2.4, 4.1, 40.89], [-3.47, 0.13, 40.89], [-4.57, 2.47, 40.13], [-3.5, 6.43, 40.13], [-6.39, 2.82, 39.99], [-5.32, 6.78, 39.99], [-6.01, 4.93, 39.75], [-7.08, 0.96, 39.75], [0.59, 5.36, 39.41], [-0.48, 1.4, 39.41], [0.39, 3.35, 39.19], [1.46, 7.31, 39.19], [-1.12, 5.83, 38.89], [-2.19, 1.87, 38.89], [-4.65, 0.3, 38.26], [-3.59, 4.27, 38.26], [-6.03, 2.74, 37.64], [-4.96, 6.71, 37.64], [1.03, 5.25, 37.33], [-0.04, 1.29, 37.33], [0.85, 3.29, 37.1], [1.92, 7.26, 37.1], [-1.13, 3.68, 36.76], [-0.06, 7.64, 36.76], [-0.75, 5.77, 36.52], [-1.82, 1.81, 36.52], [-2.56, 6.2, 36.39], [-3.63, 2.23, 36.39], [-4.74, 4.67, 35.62], [-5.81, 0.7, 35.62], [-5.38, 2.42, 35.63], [-4.31, 6.38, 35.63], [-7.22, 3.1, 35.38], [-6.15, 7.07, 35.38], [-0.42, 5.62, 34.85], [-1.49, 1.66, 34.84], [-2.47, 3.98, 33.9], [-3.48, 0.02, 33.93], [-5.05, 2.56, 33.74], [-4.03, 6.57, 33.73], [-6.69, 5.03, 33.57], [-7.76, 1.06, 33.62], [-0.16, 3.42, 32.72], [0.94, 7.44, 32.67], [-1.87, 5.99, 32.15], [-2.94, 2.07, 32.04], [-3.84, 6.37, 31.78], [-4.91, 2.22, 31.8], [-4.33, 4.66, 31.82], [-5.38, 0.53, 31.85], [-6.56, 2.95, 31.18], [-5.54, 6.93, 30.98], [0.2, 3.34, 31.06], [1.22, 7.44, 30.99], [0.6, 5.31, 30.69], [-0.59, 1.45, 30.66], [-1.31, 5.89, 30.48], [-2.39, 2.17, 30.32], [-1.55, 3.85, 30.2], [-0.55, 7.66, 30.15], [-3.01, 6.33, 29.9], [-4.22, 2.31, 29.91], [-5.5, 4.71, 29.43]], "largest_force_eV_per_A": 0.019}, "notes_on_the_results": {"warnings": ["The interface has rearranged, moving an atom of Ca in CaCd₂P₂ by 1.9 Å. The work includes that, and another search could end elsewhere."]}, "run_times": ["structure search with the learned potential PET-MAD and D3 (166 atoms): 465 s on 16 vCPUs (AMD EPYC).", "r²SCAN+rVV10 potentials and edges of a bulk crystal in our DFT code, 2 runs (5 to 24 atoms): 6 to 16 s each on 16 vCPUs (AMD EPYC).", "HSE06 band edges of a bulk crystal in our DFT code (5 atoms): 10 s on 16 vCPUs (AMD EPYC).", "HSE06 band edges of a bulk crystal in our DFT code (24 atoms): 11 s on 60 vCPUs (AMD EPYC).", "r²SCAN+rVV10 relaxation of a slab in our DFT code, 3 runs (70 to 166 atoms): 43 to 583 s each on 16 vCPUs (AMD EPYC).", "r²SCAN+rVV10 single point of a slab in our DFT code, 3 runs (70 to 166 atoms): 77 to 486 s each on 16 vCPUs (AMD EPYC)."]}